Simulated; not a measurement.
{"material": "Fddd RuGa₂(111) on Pbam Bi₂Al₄O₉(010)", "family": "junctions of semiconductors and insulators", "design": {"substrate": "Bi2Al4O9", "film": "RuGa2", "fit": 1}, "method": "One abrupt interface between two stoichiometric slabs in vacuum, at 0 K, with the film strained to the substrate. Indices are on the axes of each space group's standard setting. Each crystal was relaxed beforehand in r²SCAN+rVV10 in VASP. The learned potential PET-MAD ranked its faces and endings, and with D3 chose the arrangement, and but for magnetic metals and some other magnets set the film's thinning and inner displacements and each slab's far face, which DFT holds as they are. r²SCAN+rVV10 in our DFT code (PAW, 480 eV, dipole correction) relaxed up to 6 Å on each side of the interface, and the same atoms of each slab alone, for up to three pairs of endings. The values are those of the pair with the highest work of separation less the cost of its two cuts, which is the potential's less what the bare slabs gain in DFT. Band edges are those of the unstrained bulk crystals in HSE06, plus any spin–orbit shift from r²SCAN in VASP, lined up by the atoms' potentials in each slab's middle, and followed to the interface along any field there.", "check_against_measurements": {"summary": "The valence offsets were compared with published measurements on 103 pairs, whatever face was measured, and the conduction offsets on 40, many of them derived from measured gaps. They were 0.91 and 0.93 eV off (root mean square). Half of the valence offsets were within 0.38 eV, but 19 missed by over 1 eV, and the worst by 3.9 eV. Sorted afterwards, those with a face that is said to be made neutral by a partly filled plane, or with a warning of a field, did no better than predicting no change, and those with a gap of over 6 eV were about 1.2 eV off. The work and the dipole are unchecked. About a fifth of the library was added after this comparison: most of its magnets, ordered alloys and semimetals, every crystal of over 24 atoms, and those with Pr, Nd or a noble gas.", "properties": {"valence offset": {"bar": "missed, with a mean error in a change of 0.92 eV, against a bar of 0.35 and 1.76 for predicting no change", "least_change_taken_as_resolved": "0.95 eV"}, "conduction offset": {"bar": "missed, with a mean error in a change of 0.70 eV, against a bar of 0.35 and 1.42 for predicting no change", "least_change_taken_as_resolved": "0.95 eV"}}}, "warnings": ["Only those faces of Bi₂Al₄O₉ that have small cells were tried, so it may have one of lower energy.", "Nothing tests how far the two crystals would react in time, or whether this interface could be grown. Other faces, endings or oxygen contents can give very different values."], "caution": "Some of these results are doubtful; see the notes after them.", "substrate": {"formula": "Bi2Al4O9", "space_group": "Pbam", "lattice_lengths_A": [7.695, 8.102, 5.677], "face": "(010)", "cells_in_the_ending": 1, "outer_planes_before_relaxing": "Bi, O₂ at 0.3 Å, Al at 1.4 Å, O₂ at 2.1 Å", "on_the_relaxed_bare_face": "each element's outermost atom lies at a depth of 0.0 Å for Bi, 0.3 Å for O and 1.5 Å for Al", "hse06_gap_eV": 3.86, "r2scan_rvv10_gap_without_spin_orbit_coupling_eV": 3.17, "spin_orbit_coupling_included": true, "bare_ionisation_energy_eV": 6.43, "bare_electron_affinity_eV": 2.57}, "film": {"formula": "RuGa2", "space_group": "Fddd", "lattice_lengths_A": [4.714, 8.158, 8.668], "face": "(111)", "cells_in_the_ending": 1, "outer_planes_before_relaxing": "Ga, RuGa at 1.1 Å, RuGa at 2.3 Å", "on_the_relaxed_bare_face": "each element's outermost atom lies at a depth of 0.0 Å for Ga and 1.0 Å for Ru", "note": "The lattice lengths are the unstrained crystal's, and the bare levels the strained film's.", "hse06_gap_eV": 0.59, "r2scan_rvv10_gap_without_spin_orbit_coupling_eV": 0.28, "spin_orbit_coupling_included": true, "bare_ionisation_energy_eV": 4.23, "bare_electron_affinity_eV": 3.64}, "fit": "4 cells of RuGa₂(111) on 2 of Bi₂Al₄O₉(010), with [10-1] along [101], in 87.4 Å² and 294 atoms; the film is strained by +0.3% and −3.5% in the plane and +1.2% along its normal", "values": {"valence_offset_eV": 2.86, "conduction_offset_eV": -0.41, "work_of_separation_J_per_m2": 0.65, "shortest_distance_across_A": 1.92, "interface_dipole_eV": 0.66, "alignment": "straddling (type I), with the lower conduction edge in RuGa₂ and the higher valence edge in RuGa₂"}, "standard_errors": {}, "definitions": {"valence_offset_eV": "The film's valence edge less the substrate's.", "conduction_offset_eV": "The film's conduction edge less the substrate's.", "work_of_separation_J_per_m2": "The energy to part the interface into two relaxed slabs, with the film still strained.", "shortest_distance_across_A": "The shortest distance between an atom of the substrate and one of the film.", "interface_dipole_eV": "How far joining raises the film's levels against the substrate's, from where a common vacuum level puts them."}, "search": ["the learned potential PET-MAD, with D3's dispersion, relaxed 32 placings, and has a work of separation of 0.68 J/m² for this one", "Bi₂Al₄O₉ ends, before relaxing and in one cell of its face, in Bi, O₂ at 0.3 Å, Al at 1.4 Å, O₂ at 2.1 Å", "RuGa₂ ends, before relaxing and in one cell of its face, in Ga, RuGa at 1.1 Å, RuGa at 2.3 Å"], "other_endings": [], "bonding": "shortest distance across 1.92 Å (Ga–O, the film's atom first); contacts within 1.17 times their covalent radii and 0.7 Å of both atoms' shortest: Ga–O 3.4 per nm² at 1.92–2.04 Å, Ru–Bi 1.1 per nm² at 2.73 Å, Ga–Bi 2.3 per nm² at 3.00–3.14 Å", "structure": {"cell_A": [[5.677, 7.695, 0.0], [-5.677, 7.695, 0.0], [0.0, 0.0, 60.48]], "symbols": "Bi O O Al O O Al Al O O O Al Bi O O O O Bi Al O O Al Al O O O Al Bi O O O O Bi Al O O Al Al O O O Al Bi O O O O Bi Al O O Al Al O O O Al Bi O O O O Bi Al O O Al Al O O O Al O O Bi Bi O O Al O O Al Al O O O Al Bi O O O O Bi Al O O Al Al O O O Al Bi O O O O Bi Al O O Al Al O O O Al Bi O O O O Bi Al O O Al Al O O O Al Bi O O O O Bi Al O O Al Al O O O Al O O Bi Ga Ga Ru Ru Ga Ga Ga Ga Ru Ru Ga Ga Ga Ga Ru Ru Ga Ga Ga Ga Ru Ru Ga Ga Ga Ga Ru Ru Ga Ga Ga Ga Ru Ru Ga Ga Ga Ga Ru Ru Ga Ga Ga Ga Ru Ru Ga Ga Ga Ga Ru Ru Ga Ga Ga Ga Ru Ru Ga Ga Ga Ga Ru Ru Ga Ga Ga Ga Ru Ru Ga Ga Ga Ga Ru Ru Ga Ga Ga Ga Ru Ru Ga Ga Ga Ga Ru Ru Ga Ga Ga Ga Ru Ru Ga Ga Ga Ga Ru Ru Ga Ga Ga Ga Ru Ru Ga Ga Ga Ga Ru Ru Ga Ga Ga Ga Ru Ru Ga Ga Ga Ga Ru Ru Ga Ga Ga Ga Ru Ru Ga Ga Ga Ga Ru Ru Ga Ga Ga Ga Ru Ru Ga Ga", "substrate_atoms": 150, "positions_from_the_learned_potential_A": [[-0.1, 1.95, 7.78], [1.67, 2.85, 8.03], [-1.24, 10.87, 8.95], [-2.86, 10.31, 9.31], [-2.79, 8.52, 9.6], [0.07, 0.73, 9.54], [-1.41, 7.64, 10.47], [-4.19, 7.62, 10.46], [2.35, 3.44, 10.78], [0.03, 6.53, 10.93], [2.86, 6.43, 10.84], [2.77, 4.88, 11.68], [0.13, 2.69, 11.67], [-4.23, 8.62, 12.02], [-1.41, 8.63, 12.01], [-1.45, 12.48, 12.71], [1.39, 4.86, 12.8], [-0.06, 6.42, 13.07], [-2.81, 8.85, 13.09], [-2.85, 10.48, 13.72], [0.0, 2.75, 13.85], [1.48, 3.85, 14.41], [-1.48, 11.54, 14.41], [-2.84, 7.7, 14.41], [0.0, 4.95, 14.96], [2.84, 4.91, 15.12], [2.84, 6.55, 15.72], [-0.0, 1.28, 15.75], [1.42, 2.87, 16.08], [-1.42, 10.57, 16.08], [4.26, 6.72, 16.79], [1.42, 6.72, 16.79], [0.0, 5.13, 17.12], [-2.84, 10.4, 17.15], [-2.84, 8.75, 17.75], [0.0, 1.1, 17.91], [-1.48, 7.7, 18.46], [-4.2, 7.7, 18.46], [2.84, 3.85, 18.46], [-0.0, 6.59, 19.01], [2.84, 6.64, 19.17], [2.84, 4.99, 19.77], [-0.0, 2.56, 19.8], [-4.26, 8.67, 20.13], [-1.42, 8.67, 20.13], [-1.42, 12.52, 20.84], [1.42, 4.82, 20.84], [-0.0, 6.41, 21.17], [-2.84, 8.84, 21.2], [-2.84, 10.49, 21.8], [0.0, 2.75, 21.96], [1.48, 3.85, 22.51], [-1.48, 11.54, 22.51], [-2.84, 7.7, 22.51], [0.01, 4.93, 23.09], [2.84, 4.89, 23.21], [2.84, 6.52, 23.79], [-0.05, 1.28, 23.8], [1.41, 2.78, 24.08], [-1.43, 10.65, 24.27], [4.23, 6.65, 24.93], [1.44, 6.74, 24.86], [0.05, 5.03, 25.28], [-2.94, 10.48, 25.23], [-2.82, 8.92, 26.06], [0.0, 1.12, 25.97], [-1.41, 7.7, 26.42], [-4.21, 7.74, 26.43], [2.22, 4.16, 26.18], [0.04, 6.64, 27.15], [2.85, 6.79, 27.35], [2.8, 5.0, 27.56], [-1.24, 12.13, 27.81], [1.86, 4.77, 29.07], [0.31, 6.34, 29.54], [-0.1, 9.65, 7.78], [1.67, 10.55, 8.03], [-1.24, 3.17, 8.95], [2.82, 10.31, 9.31], [2.89, 8.52, 9.6], [0.07, 8.43, 9.54], [4.26, 7.64, 10.47], [1.49, 7.62, 10.46], [2.35, 11.14, 10.78], [0.03, 14.23, 10.93], [-2.81, 6.43, 10.84], [-2.91, 4.88, 11.68], [0.13, 10.38, 11.67], [1.45, 8.62, 12.02], [4.27, 8.63, 12.01], [-1.45, 4.78, 12.71], [1.39, 12.55, 12.8], [-0.06, 14.11, 13.07], [2.87, 8.85, 13.09], [2.83, 10.48, 13.72], [-0.0, 10.44, 13.85], [1.48, 11.54, 14.41], [-1.48, 3.85, 14.41], [2.84, 7.7, 14.41], [0.0, 12.64, 14.96], [-2.84, 4.91, 15.12], [-2.84, 6.55, 15.72], [0.0, 8.98, 15.75], [1.42, 10.57, 16.08], [-1.42, 2.87, 16.08], [-1.42, 6.72, 16.79], [-4.26, 6.72, 16.79], [-0.0, 12.83, 17.12], [2.84, 10.4, 17.15], [2.84, 8.75, 17.75], [0.0, 8.8, 17.91], [4.2, 7.7, 18.46], [1.48, 7.7, 18.46], [-2.84, 3.85, 18.46], [0.0, 14.29, 19.01], [-2.84, 6.64, 19.17], [-2.84, 4.99, 19.77], [0.0, 10.26, 19.8], [1.42, 8.67, 20.13], [4.26, 8.67, 20.13], [-1.42, 4.82, 20.84], [1.42, 12.52, 20.84], [0.0, 14.11, 21.17], [2.84, 8.84, 21.2], [2.84, 10.49, 21.8], [-0.0, 10.44, 21.96], [1.48, 11.54, 22.51], [-1.48, 3.85, 22.51], [2.84, 7.7, 22.51], [0.0, 12.63, 23.1], [-2.84, 4.9, 23.21], [-2.82, 6.54, 23.8], [-0.0, 9.03, 23.93], [1.44, 10.62, 24.26], [-1.44, 2.87, 24.19], [-1.42, 6.78, 24.86], [-4.22, 6.72, 24.91], [0.05, 12.72, 25.24], [2.88, 10.49, 25.34], [2.86, 8.86, 26.07], [0.03, 8.83, 26.1], [4.25, 7.7, 26.44], [1.46, 7.67, 26.43], [-2.7, 4.1, 26.49], [0.05, 14.58, 27.33], [-2.8, 6.88, 27.33], [-2.73, 5.19, 27.82], [-1.53, 5.21, 29.18], [1.68, 12.64, 29.07], [-0.31, 13.41, 29.13], [2.4, 7.12, 52.7], [2.8, 4.18, 52.17], [-1.23, 13.64, 51.67], [3.0, 8.6, 50.6], [2.11, 6.23, 50.37], [4.91, 7.2, 49.55], [-1.62, 12.53, 49.14], [2.57, 7.58, 48.24], [1.66, 5.28, 47.89], [4.49, 6.09, 46.99], [-2.11, 11.49, 46.68], [2.11, 6.55, 45.77], [4.08, 8.06, 45.41], [-1.63, 12.74, 44.5], [1.71, 8.52, 44.19], [1.71, 5.48, 43.25], [3.63, 7.04, 42.95], [-2.08, 11.72, 42.03], [1.31, 7.45, 41.68], [1.27, 4.44, 40.76], [3.19, 5.99, 40.46], [1.77, 8.72, 39.52], [0.85, 6.43, 39.21], [3.66, 7.26, 38.3], [2.79, 4.92, 37.94], [1.33, 7.68, 37.02], [0.41, 5.38, 36.72], [3.25, 6.19, 35.84], [2.34, 3.88, 35.45], [0.78, 6.63, 34.57], [2.8, 8.15, 34.25], [2.83, 5.15, 33.28], [4.71, 6.75, 33.16], [0.57, 5.52, 32.14], [2.32, 7.23, 31.78], [2.43, 4.25, 30.83], [-0.44, 3.27, 52.7], [-0.04, 0.33, 52.17], [-4.07, 9.8, 51.67], [0.16, 4.75, 50.6], [-0.73, 2.38, 50.37], [2.08, 3.35, 49.55], [-4.45, 8.68, 49.14], [-0.27, 3.73, 48.24], [4.49, 9.13, 47.89], [1.65, 2.24, 46.99], [-4.95, 7.64, 46.68], [-0.73, 2.71, 45.77], [1.24, 4.21, 45.41], [-4.47, 8.89, 44.5], [-1.13, 4.67, 44.19], [-1.13, 1.64, 43.25], [0.79, 3.19, 42.95], [-4.92, 7.87, 42.03], [-1.53, 3.6, 41.68], [4.11, 8.28, 40.76], [0.35, 2.14, 40.46], [-1.06, 4.88, 39.52], [3.69, 10.28, 39.21], [0.82, 3.41, 38.3], [-0.05, 1.07, 37.94], [-1.5, 3.83, 37.02], [3.25, 9.23, 36.72], [0.41, 2.34, 35.82], [5.15, 7.75, 35.5], [-2.0, 2.82, 34.56], [-0.0, 4.26, 34.21], [-0.05, 1.38, 33.38], [1.89, 2.84, 33.07], [3.31, 9.41, 32.08], [-0.67, 3.46, 31.61], [-0.32, 0.59, 31.03], [-1.86, 9.04, 52.7], [-1.46, 6.11, 52.17], [0.18, 7.87, 51.67], [-1.26, 10.53, 50.6], [-2.15, 8.16, 50.37], [0.66, 9.12, 49.55], [-0.2, 6.75, 49.14], [-1.68, 9.51, 48.24], [-2.6, 7.2, 47.89], [0.23, 8.02, 46.99], [-0.69, 5.72, 46.68], [-2.15, 8.48, 45.77], [-0.18, 9.98, 45.41], [-0.21, 6.97, 44.5], [-2.55, 10.44, 44.19], [-2.55, 7.41, 43.25], [-0.63, 8.96, 42.95], [-0.67, 5.95, 42.03], [-2.95, 9.38, 41.68], [-2.99, 6.36, 40.76], [-1.07, 7.91, 40.46], [-2.48, 10.65, 39.52], [-3.41, 8.35, 39.21], [-0.6, 9.19, 38.3], [-1.47, 6.84, 37.94], [-2.92, 9.6, 37.02], [-3.84, 7.3, 36.72], [-1.01, 8.12, 35.85], [-1.91, 5.87, 35.35], [-3.34, 8.53, 34.53], [-1.42, 9.99, 34.1], [-1.41, 7.05, 32.73], [0.5, 8.59, 33.1], [-3.84, 7.44, 32.07], [-2.27, 9.2, 31.42], [-2.79, 5.55, 30.58], [0.98, 12.89, 52.7], [1.38, 9.95, 52.17], [-2.65, 4.02, 51.67], [-4.1, 6.68, 50.6], [0.69, 12.0, 50.37], [-2.18, 5.27, 49.55], [2.64, 10.6, 49.14], [1.15, 13.35, 48.24], [0.24, 11.05, 47.89], [-2.61, 4.17, 46.99], [2.14, 9.57, 46.68], [0.69, 12.33, 45.77], [-3.01, 6.14, 45.41], [2.63, 10.82, 44.5], [0.29, 14.29, 44.19], [0.29, 11.26, 43.25], [-3.47, 5.11, 42.95], [2.17, 9.79, 42.03], [-0.11, 13.22, 41.68], [-0.15, 10.21, 40.76], [1.77, 11.76, 40.46], [0.35, 14.49, 39.52], [-0.57, 12.2, 39.21], [-3.44, 5.34, 38.3], [1.37, 10.69, 37.94], [-0.08, 13.45, 37.02], [-1.01, 11.15, 36.72], [1.84, 11.96, 35.8], [0.88, 9.67, 35.48], [-0.59, 12.39, 34.57], [-4.27, 6.24, 34.26], [1.38, 10.92, 33.33], [-2.41, 4.78, 33.0], [-1.03, 11.24, 31.98], [0.65, 12.98, 31.94], [1.02, 10.01, 30.98]], "relaxed_positions_A": [[-0.1, 1.95, 7.78], [1.67, 2.85, 8.03], [-1.24, 10.87, 8.95], [-2.86, 10.31, 9.31], [-2.79, 8.52, 9.6], [0.07, 0.73, 9.54], [-1.41, 7.64, 10.47], [-4.19, 7.62, 10.46], [2.35, 3.44, 10.78], [0.03, 6.53, 10.93], [2.86, 6.43, 10.84], [2.77, 4.88, 11.68], [0.13, 2.69, 11.67], [-4.23, 8.62, 12.02], [-1.41, 8.63, 12.01], [-1.45, 12.48, 12.71], [1.39, 4.86, 12.8], [-0.06, 6.42, 13.07], [-2.81, 8.85, 13.09], [-2.85, 10.48, 13.72], [0.0, 2.75, 13.85], [1.48, 3.85, 14.41], [-1.48, 11.54, 14.41], [-2.84, 7.7, 14.41], [0.0, 4.95, 14.96], [2.84, 4.91, 15.12], [2.84, 6.55, 15.72], [0.0, 1.28, 15.75], [1.42, 2.87, 16.08], [-1.42, 10.57, 16.08], [4.26, 6.72, 16.79], [1.42, 6.72, 16.79], [0.0, 5.13, 17.12], [-2.84, 10.4, 17.15], [-2.84, 8.75, 17.75], [0.0, 1.1, 17.91], [-1.48, 7.7, 18.46], [-4.2, 7.7, 18.46], [2.84, 3.85, 18.46], [0.0, 6.59, 19.01], [2.84, 6.64, 19.17], [2.84, 4.99, 19.77], [0.0, 2.56, 19.8], [-4.26, 8.67, 20.13], [-1.42, 8.67, 20.13], [-1.42, 12.52, 20.84], [1.42, 4.82, 20.84], [0.0, 6.41, 21.17], [-2.84, 8.84, 21.2], [-2.84, 10.49, 21.8], [0.0, 2.75, 21.96], [1.48, 3.85, 22.51], [-1.48, 11.54, 22.51], [-2.84, 7.7, 22.51], [0.01, 4.94, 23.09], [2.83, 4.9, 23.2], [2.84, 6.53, 23.8], [-0.05, 1.28, 23.83], [1.41, 2.78, 24.08], [-1.43, 10.65, 24.27], [4.24, 6.67, 24.93], [1.44, 6.76, 24.85], [0.04, 5.06, 25.29], [-2.94, 10.49, 25.24], [-2.82, 8.94, 26.07], [0.0, 1.14, 25.99], [-1.42, 7.71, 26.44], [-4.2, 7.75, 26.45], [2.19, 4.18, 26.17], [0.04, 6.63, 27.13], [2.86, 6.8, 27.33], [2.8, 5.01, 27.56], [-1.23, 12.13, 27.74], [1.87, 4.81, 29.07], [0.31, 6.37, 29.58], [-0.1, 9.65, 7.78], [1.67, 10.55, 8.03], [-1.24, 3.17, 8.95], [2.82, 10.31, 9.31], [2.89, 8.52, 9.6], [0.07, 8.43, 9.54], [4.26, 7.64, 10.47], [1.49, 7.62, 10.46], [2.35, 11.14, 10.78], [0.03, 14.23, 10.93], [-2.81, 6.43, 10.84], [-2.91, 4.88, 11.68], [0.13, 10.38, 11.67], [1.45, 8.62, 12.02], [4.27, 8.63, 12.01], [-1.45, 4.78, 12.71], [1.39, 12.55, 12.8], [-0.06, 14.11, 13.07], [2.87, 8.85, 13.09], [2.83, 10.48, 13.72], [0.0, 10.44, 13.85], [1.48, 11.54, 14.41], [-1.48, 3.85, 14.41], [2.84, 7.7, 14.41], [0.0, 12.64, 14.96], [-2.84, 4.91, 15.12], [-2.84, 6.55, 15.72], [0.0, 8.98, 15.75], [1.42, 10.57, 16.08], [-1.42, 2.87, 16.08], [-1.42, 6.72, 16.79], [-4.26, 6.72, 16.79], [0.0, 12.83, 17.12], [2.84, 10.4, 17.15], [2.84, 8.75, 17.75], [0.0, 8.8, 17.91], [4.2, 7.7, 18.46], [1.48, 7.7, 18.46], [-2.84, 3.85, 18.46], [0.0, 14.29, 19.01], [-2.84, 6.64, 19.17], [-2.84, 4.99, 19.77], [0.0, 10.26, 19.8], [1.42, 8.67, 20.13], [4.26, 8.67, 20.13], [-1.42, 4.82, 20.84], [1.42, 12.52, 20.84], [0.0, 14.11, 21.17], [2.84, 8.84, 21.2], [2.84, 10.49, 21.8], [0.0, 10.44, 21.96], [1.48, 11.54, 22.51], [-1.48, 3.85, 22.51], [2.84, 7.7, 22.51], [0.0, 12.64, 23.1], [-2.84, 4.91, 23.21], [-2.82, 6.55, 23.81], [-0.01, 9.04, 23.96], [1.44, 10.62, 24.25], [-1.44, 2.86, 24.18], [-1.41, 6.81, 24.85], [-4.22, 6.74, 24.9], [0.06, 12.75, 25.26], [2.88, 10.5, 25.33], [2.86, 8.87, 26.06], [0.03, 8.83, 26.12], [4.26, 7.7, 26.45], [1.46, 7.67, 26.44], [-2.68, 4.13, 26.47], [0.06, 14.54, 27.29], [-2.8, 6.88, 27.32], [-2.72, 5.2, 27.82], [-1.52, 5.23, 29.18], [1.68, 12.63, 29.04], [-0.32, 13.37, 29.14], [2.38, 7.06, 52.7], [2.78, 4.13, 52.17], [-1.25, 13.59, 51.67], [2.98, 8.55, 50.6], [2.09, 6.18, 50.37], [4.89, 7.14, 49.54], [-1.64, 12.47, 49.14], [2.55, 7.53, 48.24], [1.64, 5.23, 47.89], [4.46, 6.04, 46.98], [-2.13, 11.44, 46.68], [2.09, 6.5, 45.76], [4.06, 8.01, 45.41], [-1.65, 12.69, 44.49], [1.69, 8.47, 44.19], [1.69, 5.43, 43.25], [3.61, 6.98, 42.94], [-2.1, 11.67, 42.03], [1.29, 7.4, 41.67], [1.25, 4.38, 40.75], [3.17, 5.94, 40.45], [1.75, 8.67, 39.51], [0.83, 6.38, 39.21], [3.64, 7.21, 38.29], [2.77, 4.87, 37.93], [1.31, 7.62, 37.02], [0.39, 5.33, 36.72], [3.23, 6.14, 35.81], [2.35, 3.83, 35.44], [0.79, 6.59, 34.59], [2.82, 8.09, 34.25], [2.87, 5.11, 33.29], [4.74, 6.7, 33.12], [0.61, 5.48, 32.14], [2.41, 7.17, 31.77], [2.43, 4.21, 30.81], [-0.46, 3.22, 52.7], [-0.06, 0.28, 52.17], [-4.09, 9.74, 51.67], [0.14, 4.7, 50.6], [-0.75, 2.33, 50.37], [2.06, 3.3, 49.54], [-4.47, 8.63, 49.14], [-0.29, 3.68, 48.24], [4.47, 9.07, 47.89], [1.63, 2.19, 46.98], [-4.97, 7.59, 46.68], [-0.75, 2.65, 45.76], [1.22, 4.16, 45.41], [-4.49, 8.84, 44.49], [-1.15, 4.62, 44.19], [-1.15, 1.58, 43.25], [0.77, 3.14, 42.94], [-4.94, 7.82, 42.03], [-1.55, 3.55, 41.67], [4.09, 8.23, 40.75], [0.33, 2.09, 40.45], [-1.08, 4.82, 39.51], [3.67, 10.22, 39.21], [0.8, 3.36, 38.29], [-0.07, 1.02, 37.93], [-1.52, 3.78, 37.02], [3.23, 9.18, 36.72], [0.41, 2.3, 35.79], [5.16, 7.69, 35.48], [-2.01, 2.77, 34.57], [-0.0, 4.2, 34.2], [-0.04, 1.35, 33.35], [1.92, 2.79, 33.03], [3.34, 9.38, 32.07], [-0.66, 3.44, 31.59], [-0.31, 0.56, 30.98], [-1.88, 8.99, 52.7], [-1.48, 6.05, 52.17], [0.16, 7.82, 51.67], [-1.28, 10.47, 50.6], [-2.17, 8.1, 50.37], [0.64, 9.07, 49.54], [-0.22, 6.7, 49.14], [-1.7, 9.45, 48.24], [-2.62, 7.15, 47.89], [0.21, 7.96, 46.98], [-0.71, 5.67, 46.68], [-2.17, 8.43, 45.76], [-0.2, 9.93, 45.41], [-0.23, 6.92, 44.49], [-2.57, 10.39, 44.19], [-2.57, 7.36, 43.25], [-0.65, 8.91, 42.94], [-0.69, 5.89, 42.03], [-2.97, 9.32, 41.67], [-3.01, 6.31, 40.75], [-1.09, 7.86, 40.45], [-2.5, 10.6, 39.51], [-3.43, 8.3, 39.21], [-0.62, 9.13, 38.29], [-1.49, 6.79, 37.93], [-2.94, 9.55, 37.02], [-3.86, 7.25, 36.72], [-1.02, 8.08, 35.83], [-1.9, 5.81, 35.35], [-3.33, 8.48, 34.54], [-1.38, 9.92, 34.07], [-1.41, 7.01, 32.73], [0.54, 8.51, 33.04], [-3.85, 7.41, 32.05], [-2.25, 9.15, 31.38], [-2.8, 5.51, 30.59], [0.96, 12.84, 52.7], [1.36, 9.9, 52.17], [-2.67, 3.97, 51.67], [-4.12, 6.63, 50.6], [0.67, 11.95, 50.37], [-2.2, 5.22, 49.54], [2.62, 10.55, 49.14], [1.13, 13.3, 48.24], [0.22, 11.0, 47.89], [-2.63, 4.12, 46.98], [2.12, 9.52, 46.68], [0.67, 12.27, 45.76], [-3.03, 6.08, 45.41], [2.61, 10.76, 44.49], [0.27, 14.24, 44.19], [0.27, 11.2, 43.25], [-3.49, 5.06, 42.94], [2.15, 9.74, 42.03], [-0.13, 13.17, 41.67], [-0.17, 10.16, 40.75], [1.75, 11.71, 40.45], [0.33, 14.44, 39.51], [-0.59, 12.15, 39.21], [-3.46, 5.29, 38.29], [1.35, 10.64, 37.93], [-0.1, 13.4, 37.02], [-1.03, 11.1, 36.72], [1.83, 11.91, 35.79], [0.88, 9.62, 35.47], [-0.57, 12.34, 34.58], [-4.24, 6.19, 34.25], [1.4, 10.85, 33.29], [-2.39, 4.72, 32.98], [-1.03, 11.21, 31.94], [0.69, 12.91, 31.93], [0.98, 9.93, 30.94]], "largest_force_eV_per_A": 0.096}, "notes_on_the_results": {"warnings": ["Alone, the slab of RuGa₂ has states deep in its gap, as a face that isn't fully reconstructed does. Its bare levels, the dipole and the work may therefore be far from a real surface's, and so may the line-up where the crystals hardly bond.", "The joined cell has next to no gap in r²SCAN, so the offsets depend on how the states there are filled.", "The joined cell has rearranged, moving an atom of O in Bi₂Al₄O₉ by 1.3 Å, and another search could end elsewhere."]}, "run_times": ["structure search with the learned potential PET-MAD and D3 (294 atoms): 716 s on 16 vCPUs (AMD EPYC).", "r²SCAN+rVV10 potentials and edges of a bulk crystal in our DFT code, 2 runs (6 to 30 atoms): 5 to 7 s each on 16 vCPUs (AMD EPYC).", "HSE06 band edges of a bulk crystal in our DFT code (30 atoms): 16 s on 60 vCPUs (AMD EPYC).", "HSE06 band edges of a bulk crystal in our DFT code (6 atoms): 21 s on 16 vCPUs (AMD EPYC).", "r²SCAN+rVV10 relaxation of a slab in our DFT code, 3 runs (144 to 294 atoms): 87 to 2,100 s each on 16 vCPUs (AMD EPYC, Intel Xeon).", "r²SCAN+rVV10 single point of a slab in our DFT code, 3 runs (144 to 294 atoms): 61 to 518 s each on 16 vCPUs (AMD EPYC, Intel Xeon)."]}